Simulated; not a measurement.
{"title": "Br dissolved in ZrN, between its sites and at its vacancies", "series": ["Br in conducting nitrides, at vacancies", "Br in conducting nitrides, between the sites", "Light impurities in ZrN, at N vacancies", "Light impurities in ZrN, at Zr vacancies", "Light impurities in ZrN, between the sites"], "method": "Plane-wave PAW DFT in VASP 6.6.1, in a neutral periodic cell of the ideal crystal, of fixed size, with no spin–orbit coupling. The supercells have no spin, though PBEsol tested the guest's main structures for a moment. The learned potentials PET-OMat-S 1.0 and PET-MAD-S 1.6 proposed structures and shaped the optimiser's steps, and give none of the values. r²SCAN relaxed them with quicker settings: a coarse 2×2×2 k-mesh, a smearing of 0.2 eV, a cutoff of 400 eV, and softer PAW datasets, some with fewer semicore shells. Those also gave the guest's force constants, by central differences with the host held still. Its final energies are single points at 500 eV, with the recommended or harder datasets, on a 6×6×6 mesh in the coarse mesh's density (Harris's energy), extrapolated from a smearing of 0.1 eV to none. For those each structure was given any symmetry that it had within 0.1 Å, and stretched to those datasets' lattice, which was relaxed at 800 eV. r²SCAN+rVV10, PBEsol and RPBE gave single points at those structures on the coarse mesh, stretched to each one's own lattice (for r²SCAN+rVV10 only to first order, by the pressure), and take r²SCAN's correction for the mesh and its force constants. Each relaxed its own gases and elements.", "search": "Each potential relaxed the guest from starts all over the crystal and within 2.8 Å of each vacancy, and shook the lowest forms. Forms with a neighbour of another element in the vacancy, and the guest at that neighbour's site, were also sought. r²SCAN screened the unlike low ones by single points, and relaxed the likeliest. A lower form can be missed, and the guest meets no other defect or guest. Twenty random cases were searched again, harder and from another seed but with the same potentials. They gave no lower interstitial, and one trap that was 0.04 eV lower. ", "definitions": "A solution energy is that of putting one guest atom in the crystal, in the lowest form found, and is positive where that costs energy. It's static unless it has the zero-point energies, of the guest and the gas alone. At a vacancy the guest may take the empty site or lie beside it, and the removed atom joins its own pure element (N₂ gas; hexagonal close-packed Zr), so those energies are lower in a crystal that is poor in that element, and the sites are not for one equilibrium. A binding energy is that gained when an interstitial guest meets a vacancy that is already there. A solubility is the guests per host atom in equilibrium with 1 bar of each named gas, for an ideal gas and guests that don't meet. Above about −2 it only says how far the guest's activity must fall for the solution to be dilute, and any compound that the guest forms with the host would cap it. Values at a temperature count the guest's own harmonic vibrations and its equivalent places, but not the host's vibrations, expansion, melting or changes of phase, which can be worth a decade or two. A relaxation volume is the defect's swelling of the crystal at a fixed shape: the rise in the cell's pressure times its volume, over the bulk modulus for an even scaling of the perfect crystal. A free crystal's can differ much where the crystal is anisotropic or its atoms shift under pressure, and a small one even in sign. The strain energy is roughly what the even swelling would release, and hasn't been taken off.", "known_errors": "We found no sound measurement for this sort of guest and host, so these values are unchecked. In tests, a still finer mesh moved solution and binding energies by up to 0.07 eV (6%) in eight cases, harder datasets at 600 eV by up to 0.04 eV (1%) in six, and a self-consistent density moved five solution energies by up to 0.03 eV (1%). Seventeen metals' vacancies were within 3% of a second program's. The fine mesh's own correction can be 0.6 eV (20 to 60%), so the other methods, which borrow it, aren't wholly independent. The cell's size wasn't tested. Relaxation volumes come from the coarse mesh, and were up to 12% off for five interstitials, and probably about 20% for copper's vacancy, though one doubtful test gave 50%.", "doubts": ["Some of these results are doubtful; see the notes after them."], "host": {"name": "ZrN", "structure": "rock salt", "space_group": "Fm-3m (225)", "r²SCAN lattice constants, Å": [4.586, 4.586, 4.586], "r²SCAN bulk modulus, under a uniform stretch with no relaxation, GPa": 263, "supercell": "128 sites, about 13 Å or more from their images", "formation energy, eV per atom": {"r²SCAN": -1.94, "r²SCAN+rVV10": -2.03, "PBEsol": -1.94, "RPBE": -1.55}, "r²SCAN mean Bader charges, e": {"Zr": 1.96, "N": -1.96}}, "forms": {"as an interstitial": {"solution energy, eV": {"from Br₂ gas": {"static": {"r²SCAN": 8.91, "r²SCAN+rVV10": 8.79, "PBEsol": 8.93, "RPBE": 9.01}, "with zero-point energies": {"r²SCAN": 8.95, "r²SCAN+rVV10": 8.83, "PBEsol": 8.96, "RPBE": 9.05}}, "from HBr, leaving H₂": {"static": {"r²SCAN": 9.45, "r²SCAN+rVV10": 9.32, "PBEsol": 9.46, "RPBE": 9.48}, "with zero-point energies": {"r²SCAN": 9.47, "r²SCAN+rVV10": 9.34, "PBEsol": 9.48, "RPBE": 9.51}}}, "agreement": "r²SCAN, r²SCAN+rVV10, PBEsol and RPBE put the static solution energy from Br₂ gas from 8.79 to 9.01 eV, a spread of 2% of r²SCAN's value.", "log₁₀ of the solubility in this form": {"under Br₂": {"100 °C": {"r²SCAN": -125.4, "r²SCAN+rVV10": -123.8, "PBEsol": -125.6, "RPBE": -126.7}, "400 °C": {"r²SCAN": -71.6, "r²SCAN+rVV10": -70.7, "PBEsol": -71.7, "RPBE": -72.3}, "800 °C": {"r²SCAN": -46.5, "r²SCAN+rVV10": -46.0, "PBEsol": -46.6, "RPBE": -47.0}}, "under HBr and H₂": {"100 °C": {"r²SCAN": -133.1, "r²SCAN+rVV10": -131.4, "PBEsol": -133.2, "RPBE": -133.6}, "400 °C": {"r²SCAN": -76.0, "r²SCAN+rVV10": -75.1, "PBEsol": -76.1, "RPBE": -76.3}, "800 °C": {"r²SCAN": -49.5, "r²SCAN+rVV10": -48.9, "PBEsol": -49.5, "RPBE": -49.7}}}, "r²SCAN's lowest form": {"form": "The guest is on a site of N, 0.35 Å from its centre. An atom of N (2.4 Å from the guest) lies off the sites, or shares one.", "guest's nearest atoms' distances, Å": {"N": [2.38, 2.99, 2.99, 2.99], "Zr": [2.47, 2.47, 2.47, 2.67, 2.67, 2.67]}, "guest's Bader charge, e": -0.83, "guest's Bader volume, Å³": 17.8, "quanta of the guest's vibrations, meV": [32, 32, 34], "relaxation volume, Å³": 27.9, "strain energy of the fixed cell, eV": 0.41, "atoms around the guest (x y z from it, Å)": "N 1.37 -1.37 1.37; Zr -2.45 -0.24 0.24; Zr 0.24 -0.24 -2.45; Zr 0.24 2.45 0.24; Zr 0.24 -2.65 0.24; Zr 0.24 -0.24 2.65; Zr 2.65 -0.24 0.24; N -2.11 -0.20 -2.11; N -2.11 2.11 0.20; N 0.20 2.11 -2.11; N 0.20 2.07 2.51; N 0.20 -2.51 -2.07; N 2.51 2.07 0.20; N 2.51 -0.20 -2.07; N -2.07 -2.51 0.20; N -2.07 -0.20 2.51"}}, "at the N vacancy": {"lone vacancy's formation energy, eV": {"r²SCAN": 3.48, "r²SCAN+rVV10": 3.66, "PBEsol": 3.41, "RPBE": 2.63}, "solution energy, with the making of the vacancy, eV": {"from Br₂ gas": {"static": {"r²SCAN": 6.42, "r²SCAN+rVV10": 6.38, "PBEsol": 6.12, "RPBE": 6.03}, "with zero-point energies": {"r²SCAN": 6.46, "r²SCAN+rVV10": 6.42, "PBEsol": 6.16, "RPBE": 6.07}}, "from HBr, leaving H₂": {"static": {"r²SCAN": 6.96, "r²SCAN+rVV10": 6.92, "PBEsol": 6.65, "RPBE": 6.51}, "with zero-point energies": {"r²SCAN": 6.98, "r²SCAN+rVV10": 6.94, "PBEsol": 6.67, "RPBE": 6.53}}}, "binding energy, eV": {"static": {"r²SCAN": 5.97, "r²SCAN+rVV10": 6.07, "PBEsol": 6.21, "RPBE": 5.61}, "with zero-point energies": {"r²SCAN": 5.97, "r²SCAN+rVV10": 6.07, "PBEsol": 6.21, "RPBE": 5.61}}, "agreement": "r²SCAN, r²SCAN+rVV10, PBEsol and RPBE put the static binding energy from 5.61 to 6.21 eV, a spread of 10% of r²SCAN's value.", "log₁₀ of the vacancies per host atom that would trap half of the guests": {"100 °C": {"r²SCAN": -80.0, "r²SCAN+rVV10": -81.4, "PBEsol": -83.3, "RPBE": -75.2}, "400 °C": {"r²SCAN": -44.1, "r²SCAN+rVV10": -44.9, "PBEsol": -45.9, "RPBE": -41.4}, "800 °C": {"r²SCAN": -27.5, "r²SCAN+rVV10": -27.9, "PBEsol": -28.6, "RPBE": -25.8}}, "in r²SCAN": {"form": "The guest is on a site of N, 0.0 Å from its centre.", "guest's nearest atoms' distances, Å": {"Zr": [2.57, 2.57, 2.57, 2.57, 2.57, 2.57], "N": [3.25, 3.25, 3.25, 3.25, 3.25, 3.25, 3.25, 3.25, 3.25, 3.25, 3.25, 3.25]}, "guest's Bader charge, e": -0.94, "guest's Bader volume, Å³": 19.0, "quanta of the guest's vibrations, meV": [31, 31, 31], "relaxation volume, Å³": 16.7, "strain energy of the fixed cell, eV": 0.15, "atoms around the guest (x y z from it, Å)": "Zr -2.57 0.00 0.00; Zr 0.00 -2.57 0.00; Zr 0.00 0.00 2.57; Zr 0.00 0.00 -2.57; Zr 0.00 2.57 0.00; Zr 2.57 0.00 0.00; N 0.00 2.30 2.30; N 0.00 -2.30 -2.30; N 2.30 0.00 2.30; N 2.30 -2.30 0.00; N -2.30 0.00 -2.30; N -2.30 2.30 0.00; N 2.30 2.30 0.00; N 2.30 0.00 -2.30; N 0.00 2.30 -2.30; N -2.30 -2.30 0.00; N -2.30 0.00 2.30; N 0.00 -2.30 2.30"}}, "at the Zr vacancy": {"lone vacancy's formation energy, eV": {"r²SCAN": 2.6, "r²SCAN+rVV10": 2.85, "PBEsol": 3.43, "RPBE": 2.4}, "solution energy, with the making of the vacancy, eV": {"from Br₂ gas": {"static": {"r²SCAN": 6.91, "r²SCAN+rVV10": 6.85, "PBEsol": 7.54, "RPBE": 7.17}, "with zero-point energies": {"r²SCAN": 6.93, "r²SCAN+rVV10": 6.88, "PBEsol": 7.56, "RPBE": 7.2}}, "from HBr, leaving H₂": {"static": {"r²SCAN": 7.45, "r²SCAN+rVV10": 7.39, "PBEsol": 8.07, "RPBE": 7.65}, "with zero-point energies": {"r²SCAN": 7.46, "r²SCAN+rVV10": 7.4, "PBEsol": 8.08, "RPBE": 7.66}}}, "binding energy, eV": {"static": {"r²SCAN": 4.6, "r²SCAN+rVV10": 4.78, "PBEsol": 4.81, "RPBE": 4.23}, "with zero-point energies": {"r²SCAN": 4.61, "r²SCAN+rVV10": 4.8, "PBEsol": 4.83, "RPBE": 4.25}}, "agreement": "r²SCAN, r²SCAN+rVV10, PBEsol and RPBE put the static binding energy from 4.23 to 4.81 eV, a spread of 13% of r²SCAN's value.", "log₁₀ of the vacancies per host atom that would trap half of the guests": {"100 °C": {"r²SCAN": -62.6, "r²SCAN+rVV10": -65.2, "PBEsol": -65.6, "RPBE": -57.7}, "400 °C": {"r²SCAN": -34.9, "r²SCAN+rVV10": -36.4, "PBEsol": -36.6, "RPBE": -32.2}, "800 °C": {"r²SCAN": -22.1, "r²SCAN+rVV10": -23.0, "PBEsol": -23.1, "RPBE": -20.4}}, "in r²SCAN": {"form": "The guest is on a site of Zr, 0.46 Å from its centre.", "guest's nearest atoms' distances, Å": {"N": [2.39, 2.63, 2.63, 2.63, 2.63, 2.91], "Zr": [2.78, 2.78, 2.78, 2.78]}, "guest's Bader charge, e": -0.6, "guest's Bader volume, Å³": 18.6, "quanta of the guest's vibrations, meV": [23, 23, 29], "relaxation volume, Å³": 10.5, "strain energy of the fixed cell, eV": 0.06, "atoms around the guest (x y z from it, Å)": "N 0.00 -2.39 0.00; N 2.58 0.53 0.00; N 0.00 0.53 -2.58; N 0.00 0.53 2.58; N -2.58 0.53 0.00; Zr 0.00 -1.73 -2.18; Zr 2.18 -1.73 0.00; Zr -2.18 -1.73 0.00; Zr 0.00 -1.73 2.18; N 0.00 2.91 0.00; Zr 2.28 0.47 2.28; Zr -2.28 0.47 -2.28; Zr 2.28 0.47 -2.28; Zr -2.28 0.47 2.28"}}}, "notes_on_the_results": {"doubts": ["The fixed cell holds 0.41 eV of strain with the lowest interstitial, and in a larger one its energy would probably be lower by half of that or more."]}, "run_times": ["a perfect crystal, relaxed in r²SCAN in VASP, 3 runs (2 atoms): 53 to 218 s each on 32 vCPUs (AMD EPYC).", "a perfect crystal, relaxed in PBEsol in VASP, 2 runs (2 atoms): 59 to 96 s each on 32 vCPUs (AMD EPYC).", "a perfect crystal, relaxed in RPBE in VASP, 2 runs (2 atoms): 71 to 82 s each on 32 vCPUs (AMD EPYC).", "a perfect crystal, relaxed in r²SCAN+rVV10 in VASP, 2 runs (2 atoms): 97 to 293 s each on 32 vCPUs (AMD EPYC, Intel Xeon).", "a reference gas, relaxed in r²SCAN in VASP, with its vibrations, 4 runs (2 atoms): 171 to 351 s each on 16 vCPUs (AMD EPYC).", "a reference gas, relaxed in PBEsol in VASP, with its vibrations, 4 runs (2 atoms): 78 to 195 s each on 16 vCPUs (AMD EPYC).", "a reference gas, relaxed in RPBE in VASP, with its vibrations, 4 runs (2 atoms): 80 to 185 s each on 16 vCPUs (AMD EPYC).", "a reference gas, relaxed in r²SCAN+rVV10 in VASP, with its vibrations, 4 runs (2 atoms): 389 to 1,448 s each on 16 vCPUs (AMD EPYC).", "single points in r²SCAN and r²SCAN+rVV10 in VASP, with Bader charges by critic2, and r²SCAN's levels on the fine mesh, 7 runs (127 to 129 atoms): 4,235 to 8,627 s each on 32 vCPUs (AMD EPYC, Intel Xeon).", "a PBEsol single point in VASP, on the coarse mesh, 7 runs (127 to 129 atoms): 926 to 1,409 s each on 16 vCPUs (AMD EPYC, Intel Xeon).", "a RPBE single point in VASP, on the coarse mesh, 7 runs (127 to 129 atoms): 791 to 1,318 s each on 16 vCPUs (AMD EPYC, Intel Xeon).", "a search for forms and paths with the learned potential PET-OMat-S 1.0, which only proposes structures (129 atoms): 3,281 s on 8 vCPUs (AMD EPYC).", "a search for forms and paths with the learned potential PET-MAD-S 1.6, which only proposes structures (129 atoms): 3,363 s on 8 vCPUs (AMD EPYC).", "the choice of the next runs, with any further paths from the learned potential PET-OMat-S 1.0, 6 runs: 4 to 8 s each on 4 vCPUs (AMD EPYC, Intel Xeon).", "a r²SCAN single point in VASP, to screen a proposed structure, 33 runs (128 to 129 atoms): 836 to 1,950 s each on 16 vCPUs (AMD EPYC, Intel Xeon).", "a r²SCAN relaxation in VASP, with the guest's force constants, 4 runs (128 to 129 atoms): 2,335 to 3,495 s each on 32 vCPUs (AMD EPYC, Intel Xeon).", "a r²SCAN search for a saddle in VASP, with the guest's force constants and a descent to its ends, 3 runs (129 atoms): 1,980 to 8,292 s each on 32 vCPUs (AMD EPYC, Intel Xeon).", "PBEsol single points in VASP, with and without spin, 4 runs (128 to 129 atoms): 2,611 to 3,345 s each on 16 vCPUs (AMD EPYC).", "a search for single sites' forms with the learned potential PET-MAD-S 1.6, which only proposes structures, 2 runs (127 atoms): 425 to 513 s each on 4 vCPUs (AMD EPYC).", "a search for single sites' forms with the learned potential PET-OMat-S 1.0, which only proposes structures, 2 runs (127 atoms): 421 to 538 s each on 4 vCPUs (AMD EPYC).", "a r²SCAN relaxation in VASP, 2 runs (127 atoms): 2,337 to 2,758 s each on 32 vCPUs (AMD EPYC).", "a search for the guest's forms at a vacancy with the learned potential PET-OMat-S 1.0, which only proposes structures, 4 runs (128 atoms): 113 to 193 s each on 8 vCPUs (AMD EPYC, Intel Xeon).", "a search for the guest's forms at a vacancy with the learned potential PET-MAD-S 1.6, which only proposes structures, 2 runs (128 atoms): 210 to 238 s each on 8 vCPUs (AMD EPYC)."]}